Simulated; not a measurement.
{"property": "nucleation of a metal on a surface: a small cluster, flat against heaped", "metal": "Mg", "atoms": 4, "substrate": "TiN(111), with a full layer of O in the places of the next N", "series": ["Mg clusters on TiN(111), with a full layer of O in the places of the next N, by the number of atoms", "Clusters of 4 atoms on TiN(111), with a full layer of O in the places of the next N, by the metal", "Clusters of 4 Mg atoms, by the substrate"], "slab": "The slab was cut from the bulk crystal, with 7 atomic layers, of which 4 are Ti. The lowest 3 are held at the bulk's places. A held layer of O covers its back. Its cell has 108 atoms. The full, ordered layer is an idealised ending.", "method": "Plane-wave PAW DFT, with a dipole correction, a 3×3 k-mesh and 0.15 eV of Gaussian smearing, from which the energies are extrapolated to none. r²SCAN+rVV10 (cutoff 570 eV) chose the structures. RPBE (510 eV) and PBEsol (510 eV) relaxed those again wherever they give a value, with no wider search. All are on r²SCAN+rVV10's lattice. In the DFT code each final energy had a search for lower electronic states with collinear spins, which doesn't try every magnetic order. There is no spin–orbit, zero-point or thermal term, and no vibrations were calculated. The free atom is in each method's lowest state, which needn't be the real atom's.", "search": "The learned potentials PET-MAD-S v1.6.0 and PET-OMat-S v1.0.0 (with D3) and a third one relaxed 450 random, grown and altered starts, and any that split or came within 4.3 Å of its periodic image was dropped. r²SCAN+rVV10 at 450 eV on a 2×2 k-mesh shifted off Γ began to relax 19 of their low structures, and went on with 5, of which 3 had the full settings. A potential also chose some of the relaxations' steps, but every structure here ends on DFT's own forces (at most 0.06 eV/Å, or 0.08 in the other relaxed methods).", "definitions": "A cluster is heaped if an atom sits on top of others, or stands over 1.2 Å above one and clearly further from the slab, so an upright one counts. Any other is called flat, and can be tilted, puckered or even three-dimensional. Either may be a saddle. One under which a bond of the slab has parted counts apart, as reacted. Reactions, alloying and defects weren't searched for. But for their difference, the energies are of the lower of flat and heaped, and a positive binding is a gain.", "known_errors": "This method missed our own marks against measurements. In r²SCAN+rVV10, dimers' binding on metals had a median error of 47% (0.09 eV; always guessing the measured median gives 34%), too strong in 6 of 14, with the right sign in 10 of 11 changes over 0.1 eV. Lone atoms' binding, nearly all on metals, had a median error of 26% (0.53 eV; always guessing the measured median gives 15%), too strong in 21 of 26, with the right sign in 48 of 62 changes over 0.1 eV. Whether the flat cluster of six is the lower gave the observed wetting in 50 of 59 pairs, and wrongly said 'wets' in 9 and 'does not wet' in 0, while guessing that metals alone are wetted gets 50. No nitride, silica or passivated face was among these. A search of twice the effort from another seed, on 25 random pairs of this sort, ended over 0.1 eV lower for 8 of 129 structures and as much higher for 1 (by at most 1.2 eV, or 11% of that one's binding against free atoms). It found 6 forms that the first hadn't, and missed 3. With a denser mesh (and a metal one layer thicker) or a wider sheet, the binding per atom of 12 clusters of four against free atoms moved by at most 0.09 eV (2%). Heaped less flat moved by at most 0.11 eV (10% of its mean size), but for one case whose new search missed the lowest heap, by 2.0 eV.", "energies_eV": {"heaped less flat, for the whole cluster (positive if flat is lower)": {"r²SCAN+rVV10": 1.15, "RPBE": 0.73, "PBEsol": 1.08}, "binding per atom, against lone adatoms": {"r²SCAN+rVV10": -0.35, "RPBE": -0.35, "PBEsol": -0.38}, "binding of the last atom, against a lone adatom": {"r²SCAN+rVV10": -0.72, "RPBE": -0.76, "PBEsol": -0.8}, "energy per atom over the bulk metal": {"r²SCAN+rVV10": -0.6, "RPBE": -0.36, "PBEsol": -0.53}, "binding per atom, against free atoms": {"r²SCAN+rVV10": 2.42, "RPBE": 1.69, "PBEsol": 2.25}, "binding against two clusters, of 2 and 2 atoms": {"r²SCAN+rVV10": -0.57, "RPBE": -0.5, "PBEsol": -0.48}}, "agreement_on_the_sign": {"heaped less flat, for the whole cluster (positive if flat is lower)": "all 3 methods agree", "binding per atom, against lone adatoms": "all 3 methods agree"}, "structures_in_r²SCAN+rVV10": {"surface_cell_ang": [[10.35, 0.0], [-5.17, 8.96]], "flat": {"shape": "planar", "raised_atoms": 0, "distances_between_neighbours_ang": [2.97, 2.98, 2.99, 3.05], "each_atom's_nearest_in_the_slab_ang": ["O 2.01, O 2.07, O 2.09", "O 2.01, O 2.07, O 2.08", "O 2.08, O 2.09, O 2.11", "O 2.01, O 2.02, O 2.09"], "heights_over_the_clean_slab's_highest_atom_but_H_ang": [1.4, 1.39, 1.47, 1.37], "largest_move_of_a_slab_atom_but_H_ang": 0.26, "atoms'_Hirshfeld_moments_muB": [0.1, 0.0, 0.2, 0.5], "moment_of_the_cell_muB": 0.9, "work_function_eV": 3.69, "binding_within_the_cluster_lifted_off_and_frozen_eV": 0.76, "binding_of_that_frozen_cluster_to_the_slab_eV": 8.9, "distance_to_its_periodic_image_ang": 5.2, "atoms_from_its_middle_ang": ["Mg 1.96 1.87 -0.01", "Mg 1.94 -1.10 -0.02", "Mg -0.64 0.39 0.06", "Mg -3.26 -1.16 -0.04"], "nearest_slab_atoms_ang": ["O 2.74 -2.48 -1.23", "O 2.72 3.27 -1.23", "O -4.86 -1.10 -1.25", "O -2.42 -2.53 -1.27", "O 0.25 -1.04 -1.21", "O 2.74 0.39 -1.22", "O -2.31 0.31 -1.18", "O 0.24 1.81 -1.19", "Ti -4.13 -2.64 -2.41", "Ti 3.70 1.88 -2.41", "Ti 1.04 -2.63 -2.40", "Ti -4.11 0.43 -2.40", "Ti 3.74 -1.09 -2.39", "Ti 1.03 3.41 -2.39", "Ti -1.49 -1.14 -2.46", "Ti -1.54 1.92 -2.40", "Ti 1.07 0.39 -2.52"]}, "heaped": {"shape": "three-dimensional", "raised_atoms": 1, "distances_between_neighbours_ang": [2.9, 3.05, 3.18, 3.19], "each_atom's_nearest_in_the_slab_ang": ["O 2.08, O 2.12, O 2.12", "O 3.30", "O 2.01, O 2.02, O 2.09", "O 2.01, O 2.02, O 2.09"], "heights_over_the_clean_slab's_highest_atom_but_H_ang": [1.46, 3.25, 1.37, 1.37], "largest_move_of_a_slab_atom_but_H_ang": 0.24, "bader_charge_e": 3.73, "atoms'_Hirshfeld_moments_muB": [0.0, 0.0, 0.3, -0.3], "moment_of_the_cell_muB": 0.0, "work_function_eV": 3.41, "binding_within_the_cluster_lifted_off_and_frozen_eV": 0.9, "binding_of_that_frozen_cluster_to_the_slab_eV": 7.61, "distance_to_its_periodic_image_ang": 6.2, "atoms_from_its_middle_ang": ["Mg -1.38 -2.38 -0.40", "Mg -0.23 -0.40 1.39", "Mg -0.52 2.16 -0.49", "Mg 2.13 0.63 -0.49"], "nearest_slab_atoms_ang": ["O -2.12 2.10 -1.71", "O 2.88 -0.79 -1.71", "O 0.31 3.53 -1.71", "O 2.90 2.03 -1.71", "O -2.18 -3.78 -1.72", "O 0.39 0.68 -1.67", "O -2.17 -0.96 -1.76", "O 0.25 -2.36 -1.76", "Ti -1.38 -2.38 -3.02", "Ti -1.40 3.66 -2.86", "Ti 3.86 0.62 -2.86", "Ti -1.39 0.57 -2.86", "Ti 1.19 -0.91 -2.86", "Ti 1.23 2.14 -2.93"]}}, "lone_adatom": {"binding_against_the_free_atom_eV": {"r²SCAN+rVV10": 2.77, "RPBE": 2.04, "PBEsol": 2.63}, "in_r²SCAN+rVV10": {"each_atom's_nearest_in_the_slab_ang": ["O 1.94, O 1.94, O 1.94"], "heights_over_the_clean_slab's_highest_atom_but_H_ang": [1.18], "largest_move_of_a_slab_atom_but_H_ang": 0.17, "bader_charge_e": 1.74, "atoms'_Hirshfeld_moments_muB": [0.0], "moment_of_the_cell_muB": 0.0, "work_function_eV": 3.69}}, "free_atom's_unpaired_electrons": {"r²SCAN+rVV10": 0.0, "RPBE": 0.0, "PBEsol": 0.0}, "bulk_metal_cohesive_energy_eV": {"r²SCAN+rVV10": 1.82, "RPBE": 1.33, "PBEsol": 1.72}, "clean_slab_in_r²SCAN+rVV10": {"work_function_eV": 5.64}, "other_runs": "Those of the lone adatom, the clean slab and the other references are in this pair's record of two atoms, and each smaller cluster's in its own.", "run_times": ["relaxations with a learned potential, and not DFT, 5 runs (112 atoms): 2 to 18 s each on one shared H100.", "search for a cluster's structures on the learned potential PET-MAD-S v1.6.0 (112 atoms): 346 s on 8 vCPUs (Intel Xeon).", "search for a cluster's structures on the learned potential PET-OMat-S v1.0.0 (112 atoms): 417 s on 8 vCPUs (AMD EPYC).", "r²SCAN+rVV10 points of a first look at a cluster, in the DFT code, 7 runs (112 atoms): 10 to 11 s each on one H100.", "r²SCAN+rVV10 points of a first look at a cluster (first steps chosen on PET-OMat-S v1.0.0, corrected to them), in the DFT code, 5 runs (112 atoms): 15 to 32 s each on one H100.", "r²SCAN+rVV10 points of a first look at a cluster (first steps chosen on PET-MAD-S v1.6.0, corrected to them), in the DFT code, 7 runs (112 atoms): 18 to 19 s each on one H100.", "r²SCAN+rVV10 points that relax a cluster, with the search for lower states (first steps chosen on PET-OMat-S v1.0.0, corrected to them), in the DFT code, 2 runs (112 atoms): 131 to 135 s each on one H100.", "r²SCAN+rVV10 points that relax a cluster, with the search for lower states (first steps chosen on PET-MAD-S v1.6.0, corrected to them), in the DFT code (112 atoms): 115 s on one H100.", "RPBE points that relax a cluster, with the search for lower states (first steps chosen on PET-OMat-S v1.0.0, corrected to them), in the DFT code, 2 runs (112 atoms): 42 to 49 s each on one H100.", "PBEsol points that relax a cluster, with the search for lower states (first steps chosen on PET-OMat-S v1.0.0, corrected to them), in the DFT code, 2 runs (112 atoms): 41 to 42 s each on one H100.", "r²SCAN+rVV10 single points of a cluster lifted off its slab, with the search for lower states, in the DFT code, 2 runs (4 atoms): 15 to 17 s each on one H100."]}